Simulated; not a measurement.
{"film": "amorphous Ga–Zn oxide (Ga:Zn = 5:1)", "defect": "an added H₂ molecule", "series": "H₂ molecules in amorphous Ga–Zn oxide (Ga:Zn = 5:1), from site to site", "method": "Plane-wave PAW DFT in our DFT code, at the one k-point (¼, ¼, ¼) and at the film's own fixed lattice. r²SCAN found the structures, with the middle of a smooth cutoff at 330 eV in the searches and then at 540 eV. HSE06, DD-PBE0 and HISS are single points at those structures, at 510 eV. DD-PBE0 has 1/ε∞ = 0.309 of exact exchange, by the film's calculated ε∞, and HISS is a double range-separated hybrid. An even number of electrons was relaxed without spin, and then tested for a lower magnetic state in r²SCAN, but in the hybrids only at saddles with a narrow gap. \"HSE06, relaxed\" is no single point, but has each structure converged again in HSE06. At each charge DFT relaxed starting structures about the site, and for a full shell that stayed there a learned potential proposed more. The lowest form at the site was taken, which needn't be the lowest in the cell. Where hops were searched, it then settled, step by step, into any lower minimum that it reaches with its electrons kept, either over less than 0.2 eV or, if that minimum is no hop away, by a way no higher than its lowest hop. Values are for the settled form unless they say otherwise. Only intact H₂ was searched, and a split pair may lie lower. Its turning is treated as a harmonic vibration, which is crude in a wide void. A hop moves an O or H by over 1.5 Å to another site, or changes what an H is bonded to. It keeps any trapped electrons at every minimum and saddle on its way, and in r²SCAN has a barrier back of at least 0.15 eV. Its barrier is r²SCAN's highest saddle over the start, with no zero-point energy or correction for images. Where it has several, those within 0.1 eV of that one were tested too, and some lower ones, as where its prefactor is large. Its rate adds the waiting time over any of them that lengthens the wait by a quarter or more in some method. An untested one may still be the slowest. A rate is along that one way, and counts no time in any minimum but the start. A hop's end may fall further. A single hop may be undone, so these aren't the activation energies of diffusion. Climbing-image nudged elastic bands (NEBs) ran towards the likeliest neighbouring minima. A saddle was sought at each hump, and any that converged was relaxed down both sides, until saddles, or NEBs with no hump, joined the two ends, or a few rounds had run. The lowest hops found are given, with each sort of end in turn. Rates are from harmonic transition-state theory with quantum modes and no thermal expansion, times Skodje and Truhlar's tunnelling factor for a parabolic barrier. A prefactor is one saddle's rate divided by exp(−barrier/kT), so it includes the zero-point energy, which the barrier leaves out. Every method's rate has r²SCAN's prefactor, in which any other mode within 15 cm⁻¹ of zero counts as 15. The modes are the whole cell's, at the lower cutoff. Structures and charges are r²SCAN's. In, Ga and Zn count as bonded to O within 2.65, 2.35 and 2.5 Å, and to H within 2.45, 2.2 and 2.25. A bond to O is broken or made if it passes that by 0.15 Å on both sides. Coordinates are in Å from the O, the vacant site, the H or the middle of two H.", "film's_making": "The film is modelled by 8 cubic, periodic and stoichiometric cells of 174 atoms, with no surface and no hydrogen of their own. A learned potential cooled each from a melt, at 10 K/ps from 1,900 to 700 K, at no pressure. r²SCAN relaxed the cells to zero pressure, though a cube keeps a shear stress of about 1 GPa, and aged them: it put a vacancy (neutral, and +2) or a proton at each O, or a hydride beside each metal atom, relaxed, undid that and relaxed again, and kept any form that was over 0.04 eV lower with no O–O or metal–metal bond. A wider search can still find lower ones. A sputtered or ALD film isn't made so, and its structure may differ.", "known_errors": "At 34 sites r²SCAN's search was repeated with twice the effort and another seed. Of their 50 lowest barriers, 37 stayed within 0.05 eV. The rest moved by a median of 24%, and three several-fold, mostly as the defect began in another form. At the full cutoff and with opposite finite differences, 12 hops' r²SCAN prefactors moved by 0.08 of a decade (root mean square; 20%), but the harmonic approximation itself wasn't tested. Converged again in cells eight times as large, in r²SCAN at the lower cutoff, 61 barriers moved by 0.10 eV (root mean square; 12% of their mean), and most where the defect rearranges the film widely. Nine more had saddles whose filled level lay over r²SCAN's conduction edge or within 0.3 eV of it, and at least four of those ionised. Even with their electrons kept at the defect, the nine fell by 25% on average (17% in HSE06 at those structures), and two by over 75%. At the same structures, 31 r²SCAN barriers differed in VASP by 0.05 eV (root mean square; 6%). Against the RPA at the same structures, 36 barriers of defects with H were on average 12% lower in r²SCAN, and 7 to 8% in HSE06 and DD-PBE0, while HISS's scattered by 12%. For 24 of bare vacancies, the root mean square difference was 5% in HSE06 and DD-PBE0, 10% in r²SCAN and 14% in HISS.", "lab_check": "We found no measured barrier or rate that is known to be this defect's, so these values are unchecked. Models of films' anneals and transistors' drift that were built on like calculations have missed their tests against measurements.", "cell": {"atoms": "Ga60 Zn12 O102", "side_Å": 12.77, "film's_density_g/cm³": 5.2}, "site": "cell 1, site 98, an O that was chosen beside its cell's widest void", "charges": [{"charge": "0", "start": {"hydrogen_is": "H₂", "hydrogen": [{"nearest_O_Å": 2.352, "other_H_Å": 0.745, "Bader_charge_e": -0.03}, {"nearest_O_Å": 2.254, "other_H_Å": 0.745, "Bader_charge_e": 0.02}]}, "search": "33 relaxations at neighbouring places, 27 NEBs and 19 saddles", "hops": [{"hop": "from H₂ to one H on metal and a hydroxyl", "saddles_on_the_way": 1, "H_moves_Å": [2.18, 2.07], "film's_change": {"furthest_move": "O by 0.52 Å", "move_over_0.5_Å": "1 O and 1 Ga", "bonds_broken": "1 Ga–O", "bonds_made": "1 Ga–O"}, "saddle": {"its_unstable_mode_moves_most": "H", "hydrogen": [{"nearest_O_Å": 2.218, "its_metals": "Ga at 2.01 Å (4 O)", "other_H_Å": 0.906, "Bader_charge_e": -0.4}, {"nearest_O_Å": 1.338, "next_O_Å": 2.57, "between_those_O_Å": 3.27, "nearest_O's_metals": "Ga at 1.86 Å (4 O), Ga at 1.88 Å (5 O)", "other_H_Å": 0.906, "Bader_charge_e": 0.36}], "atoms_within_3.5_Å_of_the_moving_H_xyz": "H 0.00 0.00 0.00; H 0.57 -0.42 -0.57; O -1.07 0.27 0.76; Ga -0.64 -0.38 -2.17; Ga -1.71 -1.46 0.52; O 1.62 2.00 0.05; O -1.68 -1.61 -1.26; Ga 1.81 1.19 -1.62; O 0.18 1.24 -2.43; Ga -1.99 1.89 0.96; O 1.42 0.65 2.71; O 2.77 -0.42 -1.50; O -0.80 -3.00 1.13", "imaginary_wavenumber_cm⁻¹": 671}, "end": {"hydrogen_is": "one H on metal and a hydroxyl", "hydrogen": [{"nearest_O_Å": 2.427, "its_metals": "Ga at 1.66 Å (4 O)", "other_H_Å": 1.855, "Bader_charge_e": -0.51}, {"nearest_O_Å": 0.972, "next_O_Å": 2.37, "between_those_O_Å": 3.21, "nearest_O's_metals": "Ga at 1.94 Å (4 O), Ga at 1.95 Å (5 O)", "other_H_Å": 1.855, "Bader_charge_e": 0.62}]}, "end_over_the_start_eV": {"r²SCAN": 0.34, "HSE06": 0.23, "DD-PBE0": 0.21, "HISS": 0.23, "HSE06, relaxed": 0.23}, "barrier_eV": {"r²SCAN": 0.81, "HSE06": 0.77, "DD-PBE0": 0.79, "HISS": 0.86, "HSE06, relaxed": 0.78}, "barrier's_range_across_methods": {"eV": 0.09, "percent_of_their_mean": 11}, "zero-point_change_eV": 0.0, "rates": {"100 °C": {"prefactor_THz": 2.1, "log10_of_the_rate_per_second": {"r²SCAN": 1.4, "HSE06": 1.9, "DD-PBE0": 1.7, "HISS": 0.7, "HSE06, relaxed": 1.8}, "range_in_decades": 1.2, "H's_rate_over_D's": 2.0}, "250 °C": {"prefactor_THz": 1.4, "log10_of_the_rate_per_second": {"r²SCAN": 4.3, "HSE06": 4.7, "DD-PBE0": 4.5, "HISS": 3.8, "HSE06, relaxed": 4.6}, "range_in_decades": 0.9, "H's_rate_over_D's": 2.0}, "400 °C": {"prefactor_THz": 1.0, "log10_of_the_rate_per_second": {"r²SCAN": 5.9, "HSE06": 6.2, "DD-PBE0": 6.1, "HISS": 5.5, "HSE06, relaxed": 6.2}, "range_in_decades": 0.7, "H's_rate_over_D's": 1.9}}}, {"hop": "from H₂ to one H on metal and a hydroxyl", "saddles_on_the_way": 1, "H_moves_Å": [1.48, 1.14], "film's_change": {"furthest_move": "O by 0.45 Å", "bonds_broken": "1 Ga–O and 1 Zn–O"}, "saddle": {"its_unstable_mode_moves_most": "H", "hydrogen": [{"nearest_O_Å": 2.243, "its_metals": "Ga at 1.84 Å (4 O)", "other_H_Å": 0.962, "Bader_charge_e": -0.4}, {"nearest_O_Å": 1.282, "next_O_Å": 2.67, "between_those_O_Å": 2.95, "nearest_O's_metals": "Ga at 1.87 Å (4 O), Ga at 1.87 Å (4 O)", "other_H_Å": 0.962, "Bader_charge_e": 0.41}], "atoms_within_3.5_Å_of_the_moving_H_xyz": "H 0.00 0.00 0.00; H -0.45 -0.66 -0.54; O 0.54 0.88 0.75; Ga -1.03 1.62 1.46; Ga 2.19 0.16 1.26; Ga -2.10 -0.95 -1.27; O -2.29 0.28 1.35; O -1.86 0.88 -1.85; O 2.89 0.41 -0.53; O 1.73 -1.46 2.04; O -0.90 -1.81 2.29; O -1.61 -2.76 -0.79; O 0.99 2.52 -1.90; Ga 2.36 2.24 -0.70; Ga -1.20 -3.08 1.00", "imaginary_wavenumber_cm⁻¹": 723}, "end": {"hydrogen_is": "one H on metal and a hydroxyl", "hydrogen": [{"nearest_O_Å": 2.401, "its_metals": "Ga at 1.60 Å (4 O)", "other_H_Å": 1.458, "Bader_charge_e": -0.44}, {"nearest_O_Å": 1.0, "next_O_Å": 2.75, "between_those_O_Å": 2.98, "nearest_O's_metals": "Ga at 1.93 Å (4 O), Ga at 1.94 Å (4 O)", "other_H_Å": 1.458, "Bader_charge_e": 0.58}]}, "end_over_the_start_eV": {"r²SCAN": 0.61, "HSE06": 0.54, "DD-PBE0": 0.53, "HISS": 0.53, "HSE06, relaxed": 0.54}, "barrier_eV": {"r²SCAN": 0.86, "HSE06": 0.88, "DD-PBE0": 0.91, "HISS": 0.97, "HSE06, relaxed": 0.88}, "barrier's_range_across_methods": {"eV": 0.11, "percent_of_their_mean": 12}, "zero-point_change_eV": -0.03, "rates": {"100 °C": {"prefactor_THz": 7.2, "log10_of_the_rate_per_second": {"r²SCAN": 1.3, "HSE06": 1.0, "DD-PBE0": 0.6, "HISS": -0.2, "HSE06, relaxed": 1.0}, "range_in_decades": 1.5, "H's_rate_over_D's": 2.5}, "250 °C": {"prefactor_THz": 3.7, "log10_of_the_rate_per_second": {"r²SCAN": 4.3, "HSE06": 4.1, "DD-PBE0": 3.8, "HISS": 3.2, "HSE06, relaxed": 4.1}, "range_in_decades": 1.1, "H's_rate_over_D's": 2.2}, "400 °C": {"prefactor_THz": 2.4, "log10_of_the_rate_per_second": {"r²SCAN": 6.0, "HSE06": 5.8, "DD-PBE0": 5.6, "HISS": 5.1, "HSE06, relaxed": 5.8}, "range_in_decades": 0.8, "H's_rate_over_D's": 2.0}}}, {"hop": "H₂ moves to another place", "saddles_on_the_way": 1, "H_moves_Å": [4.95, 4.68], "film's_change": {"furthest_move": "O by 0.19 Å"}, "saddle": {"its_unstable_mode_moves_most": "H", "hydrogen": [{"nearest_O_Å": 1.824, "its_metals": "Ga at 2.13 Å (4 O), Ga at 2.19 Å (4 O)", "other_H_Å": 0.75, "Bader_charge_e": 0.02}, {"nearest_O_Å": 2.034, "other_H_Å": 0.75, "Bader_charge_e": -0.04}], "atoms_within_3.5_Å_of_the_moving_H_xyz": "H 0.00 0.00 0.00; H 0.33 -0.31 0.60; O 0.83 0.06 -1.85; Ga 2.13 -0.23 -0.54; O -2.13 0.37 0.72; O 0.10 2.41 -0.09; Ga -1.37 -0.99 1.81; O 0.35 -1.56 1.92; Ga 0.04 1.75 -1.90; O 2.43 0.47 1.09; O -1.83 1.55 -1.49; Ga -1.74 2.18 0.41; Zn 1.48 2.08 1.33; Ga -2.90 -0.24 -0.93; O -2.06 -1.86 -1.54; O 2.38 -2.10 -0.33; Ga 1.86 -2.41 1.52", "imaginary_wavenumber_cm⁻¹": 92}, "end": {"hydrogen_is": "H₂", "hydrogen": [{"nearest_O_Å": 2.148, "its_metals": "Zn at 2.12 Å (5 O)", "other_H_Å": 0.74, "Bader_charge_e": -0.06}, {"nearest_O_Å": 2.026, "its_metals": "Zn at 2.16 Å (5 O)", "other_H_Å": 0.74, "Bader_charge_e": 0.04}]}, "end_over_the_start_eV": {"r²SCAN": 1.04, "HSE06": 1.05, "DD-PBE0": 1.05, "HISS": 1.09, "HSE06, relaxed": 1.04}, "barrier_eV": {"r²SCAN": 1.53, "HSE06": 1.49, "DD-PBE0": 1.46, "HISS": 1.42, "HSE06, relaxed": 1.49}, "barrier's_range_across_methods": {"eV": 0.11, "percent_of_their_mean": 7}, "zero-point_change_eV": 0.09, "rates": {"100 °C": {"prefactor_THz": 0.23, "log10_of_the_rate_per_second": {"r²SCAN": -9.3, "HSE06": -8.8, "DD-PBE0": -8.4, "HISS": -7.9, "HSE06, relaxed": -8.8}, "range_in_decades": 1.4, "H's_rate_over_D's": 0.8}, "250 °C": {"prefactor_THz": 0.4, "log10_of_the_rate_per_second": {"r²SCAN": -3.1, "HSE06": -2.8, "DD-PBE0": -2.5, "HISS": -2.1, "HSE06, relaxed": -2.8}, "range_in_decades": 1.0, "H's_rate_over_D's": 1.0}, "400 °C": {"prefactor_THz": 0.5, "log10_of_the_rate_per_second": {"r²SCAN": 0.3, "HSE06": 0.5, "DD-PBE0": 0.8, "HISS": 1.0, "HSE06, relaxed": 0.5}, "range_in_decades": 0.8, "H's_rate_over_D's": 1.1}}}]}], "note_on_the_runs": "A run of rough relaxations has up to four, with the time of all and the steps of the longest.", "run_times": ["rough r²SCAN relaxations of a search, in our DFT code, 9 runs (176 atoms): 271 to 1,179 s each on 4 vCPUs (AMD EPYC, Intel Xeon).", "rough r²SCAN bands, with their saddles and descents, in our DFT code, 27 runs (176 atoms): 405 to 3,714 s each on 4 vCPUs (AMD EPYC, Intel Xeon).", "r²SCAN saddle search and single point, in our DFT code, 3 runs (176 atoms): 339 to 538 s each on 8 vCPUs (AMD EPYC, Intel Xeon).", "single points in HSE06, DD-PBE0, HISS, with the search for lower states, in our DFT code, 6 runs (176 atoms): 40 to 62 s each on one H100.", "HSE06 saddle search and single point, in our DFT code, 3 runs (176 atoms): 25 to 35 s each on one H100.", "r²SCAN relaxation and single point, in our DFT code, 3 runs (176 atoms): 165 to 447 s each on 8 vCPUs (AMD EPYC, Intel Xeon).", "HSE06 relaxation and single point, in our DFT code, 3 runs (176 atoms): 24 to 37 s each on one H100.", "the whole cell's rough r²SCAN force constants, by finite differences, in our DFT code, 4 runs (176 atoms): 188 to 199 s each on one H100."]}